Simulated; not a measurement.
{"material": "Pnma LaLuO₃(100) on P2₁/c Ca₃WO₆(10-1)", "family": "junctions of semiconductors and insulators", "design": {"substrate": "Ca3WO6", "film": "LaLuO3", "fit": 1}, "method": "One abrupt interface between two stoichiometric slabs in vacuum, at 0 K, with the film strained to the substrate. Indices are on the axes of each space group's standard setting. Each crystal was relaxed beforehand in r²SCAN+rVV10 in VASP. The learned potential PET-MAD ranked its faces and endings, and with D3 chose the arrangement, and but for magnetic metals and some other magnets set the film's thinning and inner displacements and each slab's far face, which DFT holds as they are. r²SCAN+rVV10 in our DFT code (PAW, 480 eV, dipole correction) relaxed up to 6 Å on each side of the interface, and the same atoms of each slab alone, for up to three pairs of endings. The values are those of the pair with the highest work of separation less the cost of its two cuts, which is the potential's less what the bare slabs gain in DFT. Band edges are those of the unstrained bulk crystals in HSE06, plus any spin–orbit shift from r²SCAN in VASP, lined up by the atoms' potentials in each slab's middle, and followed to the interface along any field there.", "check_against_measurements": {"summary": "The valence offsets were compared with published measurements on 103 pairs, whatever face was measured, and the conduction offsets on 40, many of them derived from measured gaps. They were 0.91 and 0.93 eV off (root mean square). Half of the valence offsets were within 0.38 eV, but 19 missed by over 1 eV, and the worst by 3.9 eV. Sorted afterwards, those with a face that is said to be made neutral by a partly filled plane, or with a warning of a field, did no better than predicting no change, and those with a gap of over 6 eV were about 1.2 eV off. The work and the dipole are unchecked. About a fifth of the library was added after this comparison: most of its magnets, ordered alloys and semimetals, every crystal of over 24 atoms, and those with Pr, Nd or a noble gas.", "properties": {"valence offset": {"bar": "missed, with a mean error in a change of 0.92 eV, against a bar of 0.35 and 1.76 for predicting no change", "least_change_taken_as_resolved": "0.95 eV"}, "conduction offset": {"bar": "missed, with a mean error in a change of 0.70 eV, against a bar of 0.35 and 1.42 for predicting no change", "least_change_taken_as_resolved": "0.95 eV"}}}, "known_limit": "Where our DFT code holds a lanthanide's 4f shell in the core, it uses pslibrary's PAW files with an added f projector. That projector was set by agreement with VASP, so a repeat in VASP isn't wholly independent.", "warnings": ["The 4f electrons of Lu are held in the core, as for a trivalent atom, by pslibrary's PAW files with an added f projector that was set by agreement with VASP.", "Nothing tests how far the two crystals would react in time, or whether this interface could be grown. Other faces, endings or oxygen contents can give very different values."], "substrate": {"formula": "Ca3WO6", "space_group": "P2_1/c", "lattice_lengths_A": [5.518, 5.811, 9.664], "face": "(10-1)", "cells_in_the_ending": 1, "outer_planes_before_relaxing": "O₂, O at 0.5 Å, Ca₃W at 1.2 Å, O₂ at 2.0 Å", "on_the_relaxed_bare_face": "each element's outermost atom lies at a depth of 0.0 Å for O, 0.6 Å for Ca and 1.0 Å for W", "hse06_gap_eV": 4.62, "r2scan_rvv10_gap_without_spin_orbit_coupling_eV": 3.63, "spin_orbit_coupling_included": true, "bare_ionisation_energy_eV": 7.22, "bare_electron_affinity_eV": 2.6}, "film": {"formula": "LaLuO3", "space_group": "Pnma", "lattice_lengths_A": [5.956, 8.295, 5.778], "face": "(100)", "cells_in_the_ending": 1, "outer_planes_before_relaxing": "O₂, LaLu₂O at 1.0 Å, LaO at 1.5 Å, O₂ at 2.3 Å", "on_the_relaxed_bare_face": "each element's outermost atom lies at a depth of 0.0 Å for O, 0.6 Å for La and 0.9 Å for Lu", "note": "The lattice lengths are the unstrained crystal's, and the bare levels the strained film's.", "hse06_gap_eV": 6.56, "r2scan_rvv10_gap_without_spin_orbit_coupling_eV": 5.11, "spin_orbit_coupling_included": true, "bare_ionisation_energy_eV": 6.73, "bare_electron_affinity_eV": 0.18}, "fit": "1 cell of LaLuO₃(100) on 1 of Ca₃WO₆(10-1), with [001] along [010], in 46.3 Å² and 140 atoms; the film is strained by +0.6% and −4.0% in the plane and +1.3% along its normal", "values": {"valence_offset_eV": 0.39, "conduction_offset_eV": 2.33, "work_of_separation_J_per_m2": 2.41, "shortest_distance_across_A": 1.99, "interface_dipole_eV": -0.09, "alignment": "staggered (type II), with the lower conduction edge in Ca₃WO₆ and the higher valence edge in LaLuO₃"}, "standard_errors": {}, "definitions": {"valence_offset_eV": "The film's valence edge less the substrate's.", "conduction_offset_eV": "The film's conduction edge less the substrate's.", "work_of_separation_J_per_m2": "The energy to part the interface into two relaxed slabs, with the film still strained.", "shortest_distance_across_A": "The shortest distance between an atom of the substrate and one of the film.", "interface_dipole_eV": "How far joining raises the film's levels against the substrate's, from where a common vacuum level puts them."}, "search": ["the learned potential PET-MAD, with D3's dispersion, relaxed 32 placings of 2 pairs of endings, and has a work of separation of 2.42 J/m² for this one", "Ca₃WO₆ ends, before relaxing and in one cell of its face, in O₂, O at 0.5 Å, Ca₃W at 1.2 Å, O₂ at 2.0 Å", "LaLuO₃ ends, before relaxing and in one cell of its face, in O₂, LaLu₂O at 1.0 Å, LaO at 1.5 Å, O₂ at 2.3 Å"], "other_endings": ["in the same DFT with Ca₃WO₆ ending in O, O₂ at 0.8 Å, Ca₃W at 1.6 Å, O₂ at 2.3 Å (the cut goes through a plane of O₂, and leaves it partly filled, with O), which ranks 0.33 J/m² behind: valence offset +0.53 eV, conduction offset +2.47 eV, dipole −0.24 eV and work of separation 2.18 J/m², with a bare ionisation energy of 7.51 eV for Ca₃WO₆ and O–Ca nearest across (its joined cell's furthest atom, of O, moved 0.55 Å)"], "bonding": "shortest distance across 1.99 Å (O–W, the film's atom first); contacts within 1.17 times their covalent radii and 0.7 Å of both atoms' shortest: O–W 2.2 per nm² at 1.99 Å, Lu–O 4.3 per nm² at 2.16–2.37 Å, O–Ca 4.3 per nm² at 2.26–2.36 Å, La–O 8.6 per nm² at 2.63–2.87 Å", "structure": {"cell_A": [[5.811, 0.0, 0.0], [0.0, 7.967, 0.0], [0.0, 0.0, 53.76]], "symbols": "O O O Ca Ca W Ca O O O O O O Ca Ca W Ca O O O O O O Ca Ca W Ca O O O O O O Ca Ca W Ca O O O O O O Ca Ca W Ca O O O O O O Ca Ca W Ca O O O O O O Ca Ca W Ca O O O O O La O Lu Lu O La O O O O La O Lu Lu O La O O O O La O Lu Lu O La O O O O La O Lu Lu O La O O O O La O Lu Lu O La O O O O La O Lu Lu O La O O O O La O Lu Lu O La O O", "substrate_atoms": 70, "positions_from_the_learned_potential_A": [[2.37, 0.06, 7.2], [1.77, 3.93, 7.41], [5.52, 5.63, 7.39], [3.1, 1.99, 7.95], [0.33, 7.88, 7.87], [0.11, 4.01, 8.19], [3.14, 6.05, 7.84], [5.46, 2.25, 7.8], [4.14, 4.22, 9.0], [4.17, 7.49, 9.44], [0.8, 4.11, 9.89], [1.39, 7.25, 9.9], [2.54, 1.68, 10.18], [5.48, 5.97, 10.83], [2.9, 3.92, 10.85], [2.93, 7.86, 10.83], [0.38, 1.93, 11.13], [3.23, 6.09, 11.53], [4.5, 0.53, 11.84], [4.76, 3.48, 12.1], [1.89, 0.33, 12.44], [1.6, 3.34, 12.71], [0.31, 5.71, 12.99], [3.25, 1.88, 13.54], [0.0, 7.9, 13.63], [0.0, 3.92, 13.63], [2.56, 5.96, 13.72], [5.5, 2.12, 14.27], [4.21, 4.49, 14.55], [3.92, 7.5, 14.82], [1.02, 4.33, 15.2], [1.3, 7.34, 15.47], [2.59, 1.74, 15.75], [5.46, 5.88, 16.3], [2.91, 3.93, 16.39], [2.91, 7.92, 16.39], [0.35, 1.99, 16.48], [3.22, 6.13, 17.03], [4.51, 0.52, 17.31], [4.8, 3.54, 17.58], [1.89, 0.36, 17.96], [1.6, 3.38, 18.23], [0.31, 5.74, 18.51], [3.25, 1.91, 19.06], [0.0, 7.93, 19.15], [0.0, 3.95, 19.15], [2.56, 5.99, 19.24], [5.5, 2.16, 19.79], [4.21, 4.52, 20.07], [3.92, 7.54, 20.34], [1.02, 4.35, 20.74], [1.31, 7.36, 20.99], [2.56, 1.78, 21.25], [5.46, 5.92, 21.78], [2.93, 3.95, 21.92], [2.9, 0.01, 21.89], [0.34, 2.07, 21.97], [3.24, 6.16, 22.53], [4.51, 0.59, 22.74], [4.94, 3.86, 23.02], [1.87, 0.39, 23.46], [1.64, 3.42, 23.84], [0.42, 5.79, 24.52], [3.03, 1.76, 24.92], [5.73, 0.04, 24.59], [5.81, 3.91, 24.68], [2.74, 6.0, 24.71], [5.28, 2.19, 25.07], [4.21, 4.51, 25.73], [3.89, 7.53, 25.81], [4.89, 4.18, 46.56], [4.89, 7.88, 46.56], [5.65, 2.05, 45.93], [2.13, 6.03, 46.13], [2.97, 7.92, 45.64], [2.96, 4.15, 45.64], [3.36, 2.05, 45.49], [5.77, 6.03, 45.5], [1.12, 3.55, 44.49], [1.12, 0.55, 44.49], [3.89, 4.49, 43.79], [3.89, 7.58, 43.79], [2.7, 2.05, 43.03], [0.64, 6.03, 43.01], [5.74, 0.05, 42.69], [5.74, 4.05, 42.69], [5.01, 2.05, 42.4], [2.88, 6.03, 42.3], [1.67, 3.55, 41.46], [1.68, 0.55, 41.47], [4.58, 4.53, 40.84], [4.58, 7.53, 40.84], [5.79, 2.05, 39.95], [2.1, 6.03, 39.95], [2.82, 0.06, 39.64], [2.82, 4.04, 39.64], [3.53, 2.05, 39.34], [5.65, 6.03, 39.33], [1.05, 3.55, 38.45], [1.05, 0.55, 38.45], [3.96, 4.53, 37.82], [3.96, 7.53, 37.82], [2.75, 2.05, 36.94], [0.63, 6.03, 36.93], [5.72, 0.06, 36.62], [5.72, 4.04, 36.62], [5.0, 2.05, 36.32], [2.88, 6.03, 36.31], [1.67, 3.55, 35.43], [1.68, 0.55, 35.43], [4.58, 4.53, 34.8], [4.58, 7.53, 34.8], [5.79, 2.05, 33.92], [2.1, 6.03, 33.92], [2.82, 0.06, 33.61], [2.82, 4.04, 33.61], [3.53, 2.05, 33.3], [5.65, 6.03, 33.29], [1.05, 3.55, 32.41], [1.05, 0.55, 32.41], [3.97, 4.51, 31.79], [3.97, 7.55, 31.81], [2.77, 2.04, 30.91], [0.63, 6.03, 30.92], [5.74, 0.06, 30.58], [5.73, 4.03, 30.55], [5.02, 2.05, 30.19], [2.89, 6.05, 30.27], [1.72, 3.56, 29.4], [1.76, 0.47, 29.51], [4.58, 4.54, 28.76], [4.59, 7.55, 28.8], [5.71, 2.02, 27.74], [2.13, 6.01, 27.88], [2.79, 0.05, 27.62], [2.83, 4.03, 27.59], [3.43, 2.05, 27.23], [5.63, 6.1, 27.25], [0.97, 3.88, 26.41], [0.93, 0.31, 26.59]], "relaxed_positions_A": [[2.37, 0.06, 7.2], [1.77, 3.93, 7.41], [5.52, 5.63, 7.39], [3.1, 1.99, 7.95], [0.33, 7.88, 7.87], [0.11, 4.01, 8.19], [3.14, 6.05, 7.84], [5.46, 2.25, 7.8], [4.14, 4.22, 9.0], [4.17, 7.49, 9.44], [0.8, 4.11, 9.89], [1.39, 7.25, 9.9], [2.54, 1.68, 10.18], [5.48, 5.97, 10.83], [2.9, 3.92, 10.85], [2.93, 7.86, 10.83], [0.38, 1.93, 11.13], [3.23, 6.09, 11.53], [4.5, 0.53, 11.84], [4.76, 3.48, 12.1], [1.89, 0.33, 12.44], [1.6, 3.34, 12.71], [0.31, 5.71, 12.99], [3.25, 1.88, 13.54], [0.0, 7.9, 13.63], [0.0, 3.92, 13.63], [2.56, 5.96, 13.72], [5.5, 2.12, 14.27], [4.21, 4.49, 14.55], [3.92, 7.5, 14.82], [1.02, 4.33, 15.2], [1.3, 7.34, 15.47], [2.59, 1.74, 15.75], [5.46, 5.88, 16.3], [2.91, 3.93, 16.39], [2.91, 7.92, 16.39], [0.35, 1.99, 16.48], [3.22, 6.13, 17.03], [4.51, 0.52, 17.31], [4.8, 3.54, 17.58], [1.89, 0.36, 17.96], [1.6, 3.38, 18.23], [0.31, 5.74, 18.51], [3.25, 1.91, 19.06], [0.0, 7.93, 19.15], [0.0, 3.95, 19.15], [2.56, 5.99, 19.24], [5.5, 2.16, 19.79], [4.21, 4.52, 20.07], [3.92, 7.54, 20.34], [1.03, 4.36, 20.73], [1.31, 7.35, 20.97], [2.56, 1.78, 21.24], [5.48, 5.92, 21.82], [2.93, 3.94, 21.93], [2.9, 0.01, 21.9], [0.35, 2.06, 21.98], [3.23, 6.17, 22.54], [4.51, 0.59, 22.73], [4.94, 3.86, 23.01], [1.85, 0.4, 23.44], [1.63, 3.41, 23.82], [0.4, 5.79, 24.47], [2.98, 1.75, 24.95], [5.71, 0.05, 24.6], [5.8, 3.91, 24.68], [2.72, 5.99, 24.74], [5.25, 2.19, 25.06], [4.22, 4.51, 25.74], [3.89, 7.53, 25.82], [4.89, 4.18, 46.56], [4.89, 7.88, 46.56], [5.65, 2.05, 45.93], [2.14, 6.03, 46.13], [2.97, 7.92, 45.64], [2.97, 4.15, 45.64], [3.36, 2.05, 45.49], [5.78, 6.03, 45.5], [1.12, 3.55, 44.49], [1.12, 0.55, 44.49], [3.9, 4.49, 43.79], [3.9, 7.58, 43.79], [2.71, 2.05, 43.03], [0.65, 6.03, 43.01], [5.75, 0.05, 42.69], [5.74, 4.05, 42.69], [5.01, 2.05, 42.4], [2.88, 6.03, 42.3], [1.68, 3.55, 41.47], [1.68, 0.55, 41.47], [4.58, 4.53, 40.84], [4.59, 7.53, 40.84], [5.8, 2.05, 39.96], [2.1, 6.03, 39.95], [2.82, 0.06, 39.64], [2.82, 4.04, 39.64], [3.54, 2.05, 39.34], [5.66, 6.03, 39.33], [1.06, 3.55, 38.45], [1.06, 0.55, 38.45], [3.97, 4.53, 37.82], [3.96, 7.53, 37.82], [2.75, 2.05, 36.94], [0.63, 6.03, 36.93], [5.73, 0.06, 36.62], [5.73, 4.04, 36.63], [5.01, 2.05, 36.32], [2.89, 6.03, 36.31], [1.68, 3.55, 35.43], [1.68, 0.55, 35.43], [4.58, 4.53, 34.8], [4.59, 7.53, 34.8], [5.8, 2.05, 33.92], [2.1, 6.03, 33.92], [2.82, 0.06, 33.61], [2.82, 4.04, 33.61], [3.54, 2.05, 33.3], [5.66, 6.03, 33.29], [1.06, 3.55, 32.41], [1.06, 0.55, 32.41], [3.97, 4.5, 31.77], [3.97, 7.56, 31.8], [2.77, 2.05, 30.91], [0.62, 6.03, 30.89], [5.74, 0.07, 30.59], [5.74, 4.03, 30.56], [5.02, 2.05, 30.2], [2.89, 6.05, 30.29], [1.7, 3.56, 29.37], [1.74, 0.48, 29.49], [4.58, 4.53, 28.75], [4.6, 7.56, 28.79], [5.73, 2.02, 27.77], [2.15, 6.01, 27.85], [2.8, 0.05, 27.63], [2.84, 4.03, 27.61], [3.43, 2.05, 27.25], [5.64, 6.1, 27.27], [1.01, 3.88, 26.38], [0.98, 0.34, 26.56]], "largest_force_eV_per_A": 0.04}, "run_times": ["structure search with the learned potential PET-MAD and D3 (140 atoms): 498 s on 16 vCPUs (AMD EPYC).", "r²SCAN+rVV10 potentials and edges of a bulk crystal in our DFT code (20 atoms): 10 s on 16 vCPUs (Intel Xeon).", "HSE06 band edges of a bulk crystal in our DFT code (20 atoms): 14 s on 60 vCPUs (Intel Xeon).", "r²SCAN+rVV10 potentials and edges of a bulk crystal in our DFT code (20 atoms): 13 s on 16 vCPUs (AMD EPYC).", "HSE06 band edges of a bulk crystal in our DFT code (20 atoms): 108 s on 60 vCPUs (AMD EPYC).", "r²SCAN+rVV10 relaxation of a slab in our DFT code, 3 runs (70 to 140 atoms): 142 to 1,092 s each on 16 vCPUs (AMD EPYC).", "r²SCAN+rVV10 single point of a slab in our DFT code, 3 runs (70 to 140 atoms): 203 to 915 s each on 16 vCPUs (Intel Xeon).", "r²SCAN+rVV10 relaxation of a slab in our DFT code, 2 runs (70 atoms): 74 s each on 16 vCPUs (AMD EPYC).", "r²SCAN+rVV10 single point of a slab in our DFT code, 2 runs (70 atoms): 63 to 74 s each on 16 vCPUs (AMD EPYC)."]}